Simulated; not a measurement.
{"formula": "FrLa(SeO4)2", "space_group": "P-3", "property": "orbital make-up of the electronic states", "method": {"name": "r²SCAN, with Löwdin's projections of the states", "program": "our DFT code", "known_error": "In our tests on 61 crystals, our DFT code and VASP agreed within 0.05 eV on a centre and 1 point on a share nine times in ten, but another choice of orbitals often changes a share by 10 to 60% of itself, and typically moves a centre by 0.1 eV, or by 0.3 for an early metal's d and 0.7 for a metal's p."}, "notes": ["Our DFT code projects the states on free atoms' orbitals, made orthogonal by Löwdin's method, and our own script averages over energy, so counts and shares are approximate.", "A shell's centre is the mean energy of the middle 80% of its filled states, over all its element's atoms, and its marks are the means around their 10% and 90% points. Its count includes its share of the bonds, so a formally empty shell has one too.", "What a shell has below the lowest energy that is counted, as in the 2s bands of N, O and F, is left out, so its count can be short.", "Energies are from the valence-band top, and states are counted down to −12 eV. A shell may have gaps between its marks, so its centre is a mean and needn't be a level. Weight in a distant band can pull a mark far out, and the centre too.", "The shares of the highest filled and the lowest empty state are means over any states that are degenerate with them. Those within 0.3 eV can differ, since a flatter band nearby can outweigh that state.", "The d shell of La is wide enough to take in part of the neighbours' states, so its weight in the filled states can be too high.", "The f shell of La is empty in the free atom, so its count is mixed in from other states, and its weight in the filled states depends much on the projection.", "r²SCAN puts the empty f levels of La too low, so their share of the lowest empty states can be too high.", "These states are calculated without spin–orbit coupling, which would split Se 4p.", "The remaining notes are on the crystal's structure and ground state.", "Nearly all the compounds of Fr from which the hull is built are copies of like elements' compounds, so a missing competing phase is likelier than usual.", "The gap in r²SCAN is typically 20 to 30% too narrow, by our tests."], "caution": "Some of these results are doubtful; see the notes after them.", "values": {"filled_shells": {"La 5d": {"electrons_per_atom": 1.1, "centre_eV": -2.98, "lower_mark_eV": -7.2, "upper_mark_eV": -0.8}, "La 4f": {"electrons_per_atom": 0.2, "centre_eV": -1.76, "lower_mark_eV": -5.3, "upper_mark_eV": -0.2}, "Se 4p": {"electrons_per_atom": 1.4, "centre_eV": -4.9, "lower_mark_eV": -5.5, "upper_mark_eV": -3.4}, "O 2p": {"electrons_per_atom": 4.8, "centre_eV": -1.76, "lower_mark_eV": -5.2, "upper_mark_eV": -0.2}}, "shares_within_0.3_eV_of_the_valence_band_top_percent": {"O 2p": 97, "La 5d": 1, "the rest": 2}, "shares_within_0.3_eV_of_the_conduction_band_bottom_percent": {"O 2p": 24, "La 4f": 5, "La 5d": 1, "the rest": 69}, "shares_of_the_highest_filled_state_percent": {"O 2p": 97, "the rest": 3}, "shares_of_the_lowest_empty_state_percent": {"O 2p": 22, "the rest": 77}}, "structure": {"cell": {"a": 5.655, "c": 9.215}, "sites": [["Fr", "1a", 0, 0, 0], ["La", "1b", 0, 0, 0.5], ["Se", "2d", "1/3", "2/3", 0.2737], ["O", "2d", "1/3", "2/3", 0.0983], ["O", "6g", 0.0946, 0.369, 0.338]], "relaxed_in": "r²SCAN", "starting_structure": "a guess, made by putting other elements into another crystal's structure, with its cell estimated from like compounds, by learned potentials and a fit to DFT's volumes"}, "ground_state": {"method": "r²SCAN", "program": "our DFT code", "energy_above_hull_meV_per_atom": 0, "magnetic_order": "none"}, "notes_on_the_results": {"notes": ["The rest of the states lies in shells that aren't named, such as most elements' outer s, or in no orbital, as between the atoms. At the conduction-band bottom it is so large that the named shells are a poor description. Most metals' empty p shells aren't projected on, so their neighbours' counts and shares take in part of that weight."]}, "run_times": {"this_property": ["Our DFT code, r²SCAN single point with density of states (12 atoms, 75 k-points, 864-point k-mesh for the density of states): 24 s on 16 vCPUs (Intel Xeon)."]}}